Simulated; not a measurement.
{"material": "P6₃mc CdS(10-10) on I-42d CuInSe₂(101)", "family": "junctions of semiconductors and insulators", "design": {"substrate": "CuInSe2", "film": "CdS", "fit": 1}, "method": "One abrupt interface between two stoichiometric slabs in vacuum, at 0 K, with the film strained to the substrate. Each crystal was relaxed beforehand in r²SCAN+rVV10 in VASP. The learned potential PET-MAD ranked its faces and endings, and with D3 chose the arrangement, and but for a ferromagnet set the film's thinning and inner displacements and each slab's far face, which DFT holds as they are. r²SCAN+rVV10 in our DFT code (PAW, 480 eV, dipole correction) relaxed up to 6 Å on each side of the interface, and the same atoms of each slab alone, for up to three pairs of endings. The values are those of the pair with the highest work of separation less what its two cuts cost in the potential. Band edges are those of the unstrained bulk crystals in HSE06, plus any spin–orbit shift from r²SCAN in VASP, lined up by the atoms' potentials in each slab's middle, and followed to the interface along any field there.", "check_against_measurements": {"summary": "The valence offsets were compared with published measurements on 103 pairs, whatever face was measured, and the conduction offsets on 40, many of them derived from measured gaps. They were 0.91 and 0.93 eV off (root mean square). Half of the valence offsets were within 0.38 eV, but 19 missed by over 1 eV, and the worst by 3.9 eV. Sorted afterwards, those with a face that is said to be made neutral by a partly filled plane, or with a warning of a field, did no better than predicting no change, and those with a gap of over 6 eV were about 1.2 eV off. The work and the dipole are unchecked. About a fifth of the library was added after this comparison: most of its magnets, ordered alloys and semimetals, every crystal of over 24 atoms, and those with Pr, Nd or a noble gas.", "properties": {"valence offset": {"bar": "missed, with a mean error in a change of 0.92 eV, against a bar of 0.35 and 1.76 for predicting no change", "least_change_taken_as_resolved": "0.95 eV"}, "conduction offset": {"bar": "missed, with a mean error in a change of 0.70 eV, against a bar of 0.35 and 1.42 for predicting no change", "least_change_taken_as_resolved": "0.95 eV"}}}, "known_limit": "Where a line on other endings gives only their values, their warnings weren't printed. Such an ending may have a field, charge in its bands, next to no gap or rearranged atoms, as about half of those in a test of junctions did. Our DFT code often warns that a k-mesh, which is shifted off Γ, lacks the crystal's symmetry. For 107 bulk crystals with that warning, the HSE06 gaps were within 0.1 eV of VASP's. Its effect on the slabs is untested.", "warnings": ["Nothing tests whether the two crystals would react, or whether this interface could be grown. Other faces, endings or oxygen contents can give very different values."], "caution": "Some of these results are doubtful; see the notes after them.", "substrate": {"formula": "CuInSe2", "space_group": "I-42d", "lattice_lengths_A": [5.786, 5.786, 11.613], "face": "(101)", "cells_in_the_ending": 1, "outer_planes_before_relaxing": "Se, In at 0.8 Å, Se at 1.5 Å, In at 2.1 Å", "hse06_gap_eV": 0.74, "spin_orbit_coupling_included": true, "bare_ionisation_energy_eV": 5.66, "bare_electron_affinity_eV": 4.92}, "film": {"formula": "CdS", "space_group": "P6_3mc", "lattice_lengths_A": [4.149, 4.149, 6.761], "face": "(10-10)", "cells_in_the_ending": 1, "outer_planes_before_relaxing": "CdS, CdS at 1.2 Å", "hse06_gap_eV": 2.19, "spin_orbit_coupling_included": true, "bare_ionisation_energy_eV": 6.69, "bare_electron_affinity_eV": 4.5}, "fit": "4 cells of CdS(10-10) on 3 of CuInSe₂(101), with [2-42-3] along [1-3-1], in 112.6 Å² and 216 atoms; the film is strained by +4.6% and −4.0% in the plane and −0.8% along its normal", "values": {"valence_offset_eV": -1.35, "conduction_offset_eV": 0.1, "work_of_separation_J_per_m2": 0.62, "shortest_distance_across_A": 2.53, "interface_dipole_eV": -0.32, "alignment": "between types I and II, as the two conduction edges are nearly level"}, "standard_errors": {"work_of_separation_J_per_m2": 0.02, "valence_offset_eV": 0.16, "conduction_offset_eV": 0.16, "interface_dipole_eV": 0.19, "shortest_distance_across_A": 0.16}, "definitions": {"valence_offset_eV": "The film's valence edge less the substrate's.", "conduction_offset_eV": "The film's conduction edge less the substrate's.", "work_of_separation_J_per_m2": "The energy to part the interface into two relaxed slabs, with the film still strained.", "shortest_distance_across_A": "The shortest distance between an atom of the substrate and one of the film.", "interface_dipole_eV": "How far joining raises the film's levels against the substrate's, from where a common vacuum level puts them.", "standard_errors": "Rough allowances for tied endings, a field in a slab or charge in r²SCAN's bands. They aren't statistical, and leave out the method's own error."}, "search": ["the learned potential PET-MAD, with D3's dispersion, relaxed 32 placings of 2 pairs of endings, and has a work of separation of 0.61 J/m² for this one", "CuInSe₂ ends, before relaxing and in one cell of its face, in Se, In at 0.8 Å, Se at 1.5 Å, In at 2.1 Å", "CdS ends, before relaxing and in one cell of its face, in CdS, CdS at 1.2 Å"], "other_endings": ["in the same DFT with CuInSe₂ ending in Cu, Se at 0.6 Å, Cu at 1.3 Å, Se at 1.8 Å, which ranks 0.03 J/m² behind: valence offset −1.04 eV, conduction offset +0.41 eV, dipole +0.06 eV and work of separation 0.59 J/m²", "another pair of endings ties with the first, in this ranking or in the potential's alone, so its values could have come first"], "bonding": "shortest distance across 2.53 Å (S–In, the film's atom first); contacts within 1.17 times their covalent radii and 0.7 Å of both atoms' shortest: S–In 2.7 per nm² at 2.53–2.59 Å, Cd–Se 2.7 per nm² at 2.59–2.73 Å", "structure": {"cell_A": [[8.679, 6.487, 0.0], [-8.679, 6.487, 0.0], [0.0, 0.0, 60.48]], "symbols": "Cu Se Cu Se In Se In Se Cu Se Cu Se In Se In Se Cu Se Cu Se In Se In Se Cu Se Cu Se In Se In Se Cu Se Cu Se In Se In Se Cu Se Cu Se In Se In Se Cu Se Cu Se In Se In Se Cu Se Cu Se In Se In Se Cu Se Cu Se In Se In Se Cu Se Cu Se In Se In Se Cu Se Cu Se In Se In Se Cu Se Cu Se In Se In Se Cu Se Cu Se In Se In Se Cu Se Cu Se In Se In Se Cu Se Cu Se In Se In Se Cd S Cd S Cd S Cd S Cd S Cd S Cd S Cd S Cd S Cd S Cd S Cd S Cd S Cd S Cd S Cd S Cd S Cd S Cd S Cd S Cd S Cd S Cd S Cd S Cd S Cd S Cd S Cd S Cd S Cd S Cd S Cd S Cd S Cd S Cd S Cd S Cd S Cd S Cd S Cd S Cd S Cd S Cd S Cd S Cd S Cd S Cd S Cd S", "substrate_atoms": 120, "positions_from_the_learned_potential_A": [[2.89, 7.17, 8.07], [-1.28, 8.55, 7.3], [3.19, 9.86, 8.66], [-4.48, 5.73, 8.84], [-0.12, 7.87, 9.49], [1.54, 9.77, 10.3], [-0.02, 11.8, 10.89], [-1.44, 7.29, 11.69], [2.89, 9.14, 12.19], [-4.51, 4.6, 12.83], [-0.0, 6.54, 13.48], [1.45, 8.41, 13.97], [0.0, 10.43, 14.78], [-7.06, 5.89, 15.42], [2.89, 7.83, 16.07], [-4.34, 3.37, 16.87], [-5.79, 5.23, 17.36], [1.27, 7.18, 18.01], [-0.0, 9.12, 18.66], [1.45, 10.99, 19.15], [2.89, 6.52, 19.95], [-1.27, 8.47, 20.6], [2.89, 10.41, 21.25], [-4.34, 5.95, 22.05], [0.0, 7.81, 22.54], [1.27, 9.76, 23.19], [-0.0, 11.7, 23.84], [-1.45, 7.08, 24.33], [2.89, 9.1, 25.13], [-4.16, 4.56, 25.78], [-0.0, 6.51, 26.43], [1.45, 8.53, 27.23], [-0.08, 10.33, 27.77], [-7.46, 5.83, 28.31], [2.88, 7.76, 29.02], [-1.51, 9.59, 29.57], [-5.72, 5.25, 30.14], [1.63, 7.06, 30.94], [0.11, 9.01, 31.54], [1.57, 11.02, 32.18], [-2.89, 7.17, 8.07], [1.61, 2.06, 7.3], [-2.6, 9.86, 8.66], [7.09, 5.73, 8.84], [-5.9, 7.87, 9.49], [-4.25, 9.77, 10.3], [2.87, 5.31, 10.89], [-7.22, 7.29, 11.69], [-2.89, 9.14, 12.19], [-1.62, 11.09, 12.83], [-5.79, 6.54, 13.48], [-4.34, 8.41, 13.97], [2.89, 3.94, 14.78], [4.51, 5.89, 15.42], [-2.89, 7.83, 16.07], [-1.45, 9.85, 16.87], [5.79, 5.23, 17.36], [-4.51, 7.18, 18.01], [2.89, 2.64, 18.66], [4.34, 4.5, 19.15], [-2.89, 6.52, 19.95], [1.62, 1.98, 20.6], [-2.89, 10.41, 21.25], [7.23, 5.95, 22.05], [-5.79, 7.81, 22.54], [4.16, 3.27, 23.19], [2.89, 5.22, 23.84], [-7.23, 7.08, 24.33], [-2.89, 9.1, 25.13], [-1.27, 11.05, 25.78], [-5.79, 6.51, 26.43], [-4.33, 8.51, 27.24], [2.86, 3.86, 27.75], [4.17, 5.83, 28.3], [-3.0, 7.72, 29.11], [1.49, 3.05, 29.54], [5.82, 5.23, 30.24], [-4.2, 7.08, 31.1], [2.87, 2.5, 31.83], [3.9, 4.91, 31.88], [0.0, 0.68, 8.07], [4.5, 8.55, 7.3], [0.3, 3.38, 8.66], [1.3, 5.73, 8.84], [5.67, 7.87, 9.49], [-1.36, 3.28, 10.3], [-2.91, 5.31, 10.89], [4.35, 7.29, 11.69], [0.0, 2.65, 12.19], [1.27, 4.6, 12.83], [5.79, 6.54, 13.48], [-1.45, 1.92, 13.97], [-2.89, 3.94, 14.78], [-1.27, 5.89, 15.42], [-0.0, 1.35, 16.07], [1.45, 3.37, 16.87], [0.0, 5.23, 17.36], [7.06, 7.18, 18.01], [-2.89, 2.64, 18.66], [-1.45, 4.5, 19.15], [0.0, 0.04, 19.95], [4.51, 8.47, 20.6], [-0.0, 3.93, 21.25], [1.45, 5.95, 22.05], [5.79, 7.81, 22.54], [-1.62, 3.27, 23.19], [-2.89, 5.22, 23.84], [4.34, 7.08, 24.33], [0.0, 2.62, 25.13], [1.62, 4.56, 25.78], [5.79, 6.51, 26.43], [-1.43, 2.01, 27.24], [-2.89, 3.86, 27.72], [-1.64, 5.85, 28.31], [-0.07, 1.26, 29.13], [4.36, 9.61, 29.53], [0.09, 5.14, 30.13], [7.4, 7.1, 31.11], [-2.82, 2.65, 31.64], [-1.54, 4.89, 32.1], [-4.1, 9.82, 52.49], [-4.1, 5.64, 53.18], [-1.93, 6.17, 52.0], [-1.93, 8.75, 51.89], [2.41, 2.97, 49.44], [-6.27, 5.51, 49.49], [-4.1, 6.18, 48.34], [-4.1, 8.71, 48.38], [-4.1, 9.42, 45.95], [-4.1, 5.47, 45.91], [-1.93, 6.18, 44.78], [-1.93, 8.71, 44.82], [2.41, 2.93, 42.38], [-6.27, 5.47, 42.34], [-4.1, 6.18, 41.21], [-4.1, 8.71, 41.25], [-4.1, 9.42, 38.82], [-4.1, 5.47, 38.78], [-1.92, 6.26, 37.79], [-1.92, 8.79, 37.67], [2.52, 2.94, 35.39], [-6.24, 5.44, 35.28], [-4.05, 6.37, 34.49], [-4.02, 8.8, 34.19], [0.24, 9.82, 52.49], [0.24, 5.64, 53.18], [2.41, 6.17, 52.0], [2.41, 8.75, 51.89], [-1.93, 9.46, 49.44], [-1.93, 5.51, 49.49], [0.24, 6.18, 48.34], [0.24, 8.71, 48.38], [0.24, 9.42, 45.95], [0.24, 5.47, 45.91], [2.41, 6.18, 44.78], [2.41, 8.71, 44.82], [-1.93, 9.42, 42.38], [-1.93, 5.47, 42.34], [0.24, 6.18, 41.21], [0.24, 8.71, 41.25], [0.24, 9.42, 38.82], [0.24, 5.47, 38.78], [2.4, 6.26, 37.69], [2.42, 8.79, 37.52], [-1.88, 9.53, 35.24], [-1.96, 5.36, 35.44], [0.18, 5.77, 34.02], [0.04, 8.4, 34.03], [0.24, 3.33, 52.49], [0.24, 12.13, 53.18], [-6.27, 6.17, 52.0], [2.41, 2.26, 51.89], [-1.93, 2.97, 49.44], [6.75, 5.51, 49.49], [0.24, 12.66, 48.34], [0.24, 2.22, 48.38], [0.24, 2.93, 45.95], [0.24, 11.95, 45.91], [-6.27, 6.18, 44.78], [2.41, 2.22, 44.82], [-1.93, 2.93, 42.38], [6.75, 5.47, 42.34], [0.24, 12.66, 41.21], [0.24, 2.22, 41.25], [0.24, 2.93, 38.82], [0.24, 11.95, 38.78], [-6.27, 6.13, 37.68], [2.4, 2.19, 37.75], [-2.55, 2.96, 35.48], [6.96, 5.6, 35.08], [-8.27, 6.36, 33.76], [0.98, 2.3, 33.47], [-4.1, 3.33, 52.49], [4.58, 5.64, 53.18], [6.75, 6.17, 52.0], [-1.93, 2.26, 51.89], [2.41, 9.46, 49.44], [2.41, 5.51, 49.49], [4.58, 6.18, 48.34], [4.58, 8.71, 48.38], [4.58, 9.42, 45.95], [4.58, 5.47, 45.91], [6.75, 6.18, 44.78], [-1.93, 2.22, 44.82], [2.41, 9.42, 42.38], [2.41, 5.47, 42.34], [4.58, 6.18, 41.21], [4.58, 8.71, 41.25], [4.58, 9.42, 38.82], [4.58, 5.47, 38.78], [6.76, 6.07, 37.6], [-1.94, 2.14, 37.72], [2.24, 9.41, 34.96], [2.37, 5.5, 35.26], [4.64, 5.98, 34.13], [4.54, 8.59, 33.79]], "relaxed_positions_A": [[2.89, 7.17, 8.07], [-1.28, 8.55, 7.3], [3.19, 9.86, 8.66], [-4.48, 5.73, 8.84], [-0.12, 7.87, 9.49], [1.54, 9.77, 10.3], [-0.02, 11.8, 10.89], [-1.44, 7.29, 11.69], [2.89, 9.14, 12.19], [-4.51, 4.6, 12.83], [0.0, 6.54, 13.48], [1.45, 8.41, 13.97], [0.0, 10.43, 14.78], [-7.06, 5.89, 15.42], [2.89, 7.83, 16.07], [-4.34, 3.37, 16.87], [-5.79, 5.23, 17.36], [1.27, 7.18, 18.01], [0.0, 9.12, 18.66], [1.45, 10.99, 19.15], [2.89, 6.52, 19.95], [-1.27, 8.47, 20.6], [2.89, 10.41, 21.25], [-4.34, 5.95, 22.05], [0.0, 7.81, 22.54], [1.27, 9.76, 23.19], [0.0, 11.7, 23.84], [-1.45, 7.08, 24.33], [2.89, 9.1, 25.13], [-4.16, 4.56, 25.78], [0.0, 6.51, 26.43], [1.45, 8.52, 27.24], [-0.07, 10.33, 27.76], [-7.46, 5.83, 28.32], [2.87, 7.75, 29.03], [-1.52, 9.58, 29.56], [-5.72, 5.24, 30.13], [1.63, 7.06, 30.96], [0.08, 9.0, 31.54], [1.56, 11.0, 32.17], [-2.89, 7.17, 8.07], [1.61, 2.06, 7.3], [-2.6, 9.86, 8.66], [7.09, 5.73, 8.84], [-5.9, 7.87, 9.49], [-4.25, 9.77, 10.3], [2.87, 5.31, 10.89], [-7.22, 7.29, 11.69], [-2.89, 9.14, 12.19], [-1.62, 11.09, 12.83], [-5.79, 6.54, 13.48], [-4.34, 8.41, 13.97], [2.89, 3.94, 14.78], [4.51, 5.89, 15.42], [-2.89, 7.83, 16.07], [-1.45, 9.85, 16.87], [5.79, 5.23, 17.36], [-4.51, 7.18, 18.01], [2.89, 2.64, 18.66], [4.34, 4.5, 19.15], [-2.89, 6.52, 19.95], [1.62, 1.98, 20.6], [-2.89, 10.41, 21.25], [7.23, 5.95, 22.05], [-5.79, 7.81, 22.54], [4.16, 3.27, 23.19], [2.89, 5.22, 23.84], [-7.23, 7.08, 24.33], [-2.89, 9.1, 25.13], [-1.27, 11.05, 25.78], [-5.79, 6.51, 26.43], [-4.33, 8.5, 27.26], [2.87, 3.87, 27.74], [4.16, 5.84, 28.3], [-3.01, 7.7, 29.14], [1.49, 3.06, 29.54], [5.83, 5.24, 30.22], [-4.23, 7.09, 31.16], [2.83, 2.55, 31.84], [3.92, 4.92, 31.88], [0.0, 0.68, 8.07], [4.5, 8.55, 7.3], [0.3, 3.38, 8.66], [1.3, 5.73, 8.84], [5.67, 7.87, 9.49], [-1.36, 3.28, 10.3], [-2.91, 5.31, 10.89], [4.35, 7.29, 11.69], [0.0, 2.65, 12.19], [1.27, 4.6, 12.83], [5.79, 6.54, 13.48], [-1.45, 1.92, 13.97], [-2.89, 3.94, 14.78], [-1.27, 5.89, 15.42], [0.0, 1.35, 16.07], [1.45, 3.37, 16.87], [0.0, 5.23, 17.36], [7.06, 7.18, 18.01], [-2.89, 2.64, 18.66], [-1.45, 4.5, 19.15], [0.0, 0.04, 19.95], [4.51, 8.47, 20.6], [0.0, 3.93, 21.25], [1.45, 5.95, 22.05], [5.79, 7.81, 22.54], [-1.62, 3.27, 23.19], [-2.89, 5.22, 23.84], [4.34, 7.08, 24.33], [0.0, 2.62, 25.13], [1.62, 4.56, 25.78], [5.79, 6.51, 26.43], [-1.43, 2.01, 27.25], [-2.9, 3.87, 27.72], [-1.66, 5.85, 28.31], [-0.06, 1.26, 29.12], [4.37, 9.6, 29.52], [0.09, 5.15, 30.1], [7.42, 7.11, 31.12], [-2.82, 2.65, 31.63], [-1.55, 4.9, 32.09], [-4.08, 9.86, 52.49], [-4.09, 5.68, 53.19], [-1.92, 6.21, 52.01], [-1.91, 8.79, 51.9], [2.42, 3.02, 49.44], [-6.26, 5.55, 49.49], [-4.09, 6.22, 48.35], [-4.09, 8.75, 48.39], [-4.09, 9.46, 45.95], [-4.09, 5.51, 45.91], [-1.92, 6.22, 44.78], [-1.92, 8.75, 44.82], [2.42, 2.97, 42.38], [-6.26, 5.51, 42.35], [-4.09, 6.22, 41.21], [-4.09, 8.75, 41.25], [-4.09, 9.46, 38.82], [-4.09, 5.51, 38.78], [-1.92, 6.29, 37.75], [-1.91, 8.81, 37.69], [2.53, 2.94, 35.41], [-6.19, 5.47, 35.23], [-4.02, 6.35, 34.23], [-4.01, 8.81, 34.24], [0.25, 9.86, 52.49], [0.25, 5.68, 53.19], [2.42, 6.21, 52.01], [2.42, 8.79, 51.9], [-1.92, 9.5, 49.44], [-1.92, 5.55, 49.49], [0.25, 6.22, 48.35], [0.25, 8.75, 48.39], [0.25, 9.46, 45.95], [0.25, 5.51, 45.91], [2.42, 6.22, 44.78], [2.42, 8.75, 44.82], [-1.92, 9.46, 42.38], [-1.92, 5.51, 42.35], [0.25, 6.22, 41.21], [0.25, 8.75, 41.25], [0.25, 9.46, 38.82], [0.25, 5.51, 38.78], [2.41, 6.31, 37.67], [2.43, 8.84, 37.52], [-1.86, 9.53, 35.25], [-1.98, 5.38, 35.41], [0.19, 5.75, 34.01], [0.05, 8.38, 34.05], [0.25, 3.37, 52.49], [0.25, 12.17, 53.19], [-6.26, 6.21, 52.01], [2.42, 2.3, 51.9], [-1.92, 3.02, 49.44], [6.76, 5.55, 49.49], [0.25, 12.7, 48.35], [0.25, 2.26, 48.39], [0.25, 2.97, 45.95], [0.25, 11.99, 45.91], [-6.26, 6.22, 44.78], [2.42, 2.26, 44.82], [-1.92, 2.97, 42.38], [6.76, 5.51, 42.35], [0.25, 12.7, 41.21], [0.25, 2.26, 41.25], [0.25, 2.97, 38.82], [0.25, 11.99, 38.78], [-6.26, 6.14, 37.63], [2.41, 2.2, 37.79], [-2.49, 2.97, 35.47], [6.98, 5.6, 35.09], [-8.26, 6.37, 33.74], [0.95, 2.33, 33.52], [-4.08, 3.37, 52.49], [4.59, 5.68, 53.19], [6.76, 6.21, 52.01], [-1.91, 2.3, 51.9], [2.42, 9.5, 49.44], [2.42, 5.55, 49.49], [4.59, 6.22, 48.35], [4.59, 8.75, 48.39], [4.59, 9.46, 45.95], [4.59, 5.51, 45.91], [6.76, 6.22, 44.78], [-1.92, 2.26, 44.82], [2.42, 9.46, 42.38], [2.42, 5.51, 42.35], [4.59, 6.22, 41.21], [4.59, 8.75, 41.25], [4.59, 9.46, 38.82], [4.59, 5.51, 38.78], [6.78, 6.1, 37.59], [-1.92, 2.16, 37.73], [2.26, 9.44, 34.91], [2.38, 5.49, 35.27], [4.65, 5.98, 34.14], [4.57, 8.59, 33.81]], "largest_force_eV_per_A": 0.031}, "notes_on_the_results": {"warnings": ["r²SCAN all but closes CuInSe₂'s gap, so its edges are less sure."]}, "run_times": ["structure search with the learned potential PET-MAD and D3 (216 atoms): 322 s on 16 vCPUs (AMD EPYC).", "r²SCAN+rVV10 potentials and edges of a bulk crystal in our DFT code, 2 runs (4 to 8 atoms): 5 to 10 s each on 16 vCPUs (AMD EPYC, Intel Xeon).", "HSE06 band edges of a bulk crystal in our DFT code, 2 runs (4 to 8 atoms): 13 to 23 s each on 16 vCPUs (AMD EPYC, Intel Xeon).", "r²SCAN+rVV10 relaxation of a slab in our DFT code, 5 runs (96 to 216 atoms): 64 to 1,109 s each on 16 vCPUs (AMD EPYC, Intel Xeon).", "r²SCAN+rVV10 single point of a slab in our DFT code, 5 runs (96 to 216 atoms): 64 to 318 s each on 16 vCPUs (AMD EPYC)."]}